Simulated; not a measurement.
{"formula": "CmSi3N5", "space_group": "P2_12_12_1", "property": "orbital make-up of the electronic states", "method": {"name": "r²SCAN, with Löwdin's projections of the states", "program": "our DFT code", "known_error": "In our tests on 61 crystals, our DFT code and VASP agreed within 0.05 eV on a centre and 1 point on a share nine times in ten, but another choice of orbitals often changes a share by 10 to 60% of itself, and typically moves a centre by 0.1 eV, or by 0.3 for an early metal's d and 0.7 for a metal's p."}, "notes": ["Our DFT code projects the states on free atoms' orbitals, made orthogonal by Löwdin's method, and our own script averages over energy, so counts and shares are approximate.", "A shell's centre is the mean energy of the middle 80% of its filled states, over all its element's atoms, and its marks are the means around their 10% and 90% points. Its count includes its share of the bonds, so a formally empty shell has one too.", "What a shell has below the lowest energy that is counted, as in the 2s bands of N, O and F, is left out, so its count can be short.", "Energies are from the valence-band top, and states are counted down to −12 eV. A shell may have gaps between its marks, so its centre is a mean and needn't be a level. Weight in a distant band can pull a mark far out, and the centre too.", "In reality the 5f states of Cm are much changed by spin–orbit coupling and by correlation, which are left out, so their figures are only a rough guide.", "The shares of the highest filled and the lowest empty state are means over any states that are degenerate with them. Those within 0.3 eV can differ, since a flatter band nearby can outweigh that state.", "The rest of the states lies in shells that aren't named, such as most elements' outer s, or in no orbital, as between the atoms. Most metals' empty p shells aren't projected on, so their neighbours' counts and shares take in part of that weight.", "The d shell of Cm is wide enough to take in part of the neighbours' states, so its weight in the filled states can be too high.", "The remaining notes are on the crystal's structure and ground state.", "Nearly all the compounds of Cm from which the hull is built are copies of like elements' compounds, so a missing competing phase is likelier than usual.", "The gap in r²SCAN is typically 20 to 30% too narrow, by our tests.", "With spin–orbit coupling a gap in r²SCAN is usually too narrow, so it needn't be nearer the real one than the gap without.", "r²SCAN can choose the wrong magnetic order, or give one to a crystal that really has none."], "caution": "The crystal's structure or ground state is in some doubt; see the notes after the results.", "structure": {"cell": {"a": 4.759, "b": 7.798, "c": 11.202}, "sites": [["Cm", "4a", -0.0003, 0.058, 0.3268], ["Si", "4a", 0.0204, 0.6624, 0.8377], ["Si", "4a", 0.0125, 0.7929, 0.5829], ["Si", "4a", 0.0289, 0.966, 0.0406], ["N", "4a", 0.0552, 0.8432, 0.9186], ["N", "4a", 0.1742, 0.8874, 0.1688], ["N", "4a", 0.174, 0.7069, 0.7033], ["N", "4a", 0.191, 0.4807, 0.9047], ["N", "4a", 0.2123, 0.148, 0.987]], "relaxed_in": "r²SCAN", "starting_structure": "a guess, made by putting other elements into another crystal's structure, with its cell estimated from like compounds, by learned potentials and a fit to DFT's volumes"}, "values": {"filled_shells": {"Cm 6d": {"electrons_per_atom": 1.3, "centre_eV": -2.4, "lower_mark_eV": -5.8, "upper_mark_eV": -0.6}, "Cm 5f": {"electrons_per_atom": 7.1, "centre_eV": -1.8, "lower_mark_eV": -2.4, "upper_mark_eV": -1.0}, "Si 3p": {"electrons_per_atom": 1.1, "centre_eV": -4.94, "lower_mark_eV": -7.4, "upper_mark_eV": -2.2}, "N 2p": {"electrons_per_atom": 4.5, "centre_eV": -3.23, "lower_mark_eV": -7.2, "upper_mark_eV": -0.7}}, "shares_within_0.3_eV_of_the_valence_band_top_percent": {"N 2p": 79, "Cm 5f": 10, "Cm 6d": 6, "Si 3p": 2, "the rest": 4}, "shares_within_0.3_eV_of_the_conduction_band_bottom_percent": {"Cm 5f": 94, "Cm 6d": 2, "Si 3p": 1, "N 2p": 1, "the rest": 2}, "shares_of_the_highest_filled_state_percent": {"N 2p": 79, "Cm 5f": 10, "Cm 6d": 7, "Si 3p": 1, "the rest": 3}, "shares_of_the_lowest_empty_state_percent": {"Cm 5f": 89, "Cm 6d": 4, "Si 3p": 3, "N 2p": 2, "the rest": 3}}, "ground_state": {"method": "r²SCAN", "program": "our DFT code", "energy_above_hull_meV_per_atom": 14, "magnetic_order": "antiferromagnetic", "kind_of_order_is_decided_in_this_method": false}, "notes_on_the_results": {"notes": ["The remaining notes are on the crystal's structure and ground state.", "The magnetic order is undecided, since the lowest states are too close to rank with confidence.", "The gap depends on the order: in r²SCAN and on the same k-points, another state, with a net moment of 3.5 μB per formula unit, has a gap that is 0.13 eV narrower."]}, "run_times": {"this_property": ["Our DFT code, r²SCAN single point with density of states (36 atoms, 72 k-points, 420-point k-mesh for the density of states, spin-polarised): 3.7 min on 16 vCPUs (AMD EPYC)."]}}